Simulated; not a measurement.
{"formula": "Ra3EuNb2O9", "space_group": "P-3m1", "property": "magnetic ground state among collinear orders", "method": {"name": "r²SCAN", "program": "dft", "known_error": "On compounds whose moments are Eu's in our tests, it told rightly whether a magnet has a net moment or is an antiferromagnet in 40 of 65, gave a net moment to 25 of the 51 antiferromagnets, and gave moments to all 6 that have no magnetic order."}, "notes": ["The moments are spins alone, and a site's is that within a sphere whose radius is about 0.4 of its atom's shortest bond.", "The values with spin–orbit coupling rest on a further run, with no atom moved and the spins started along c. All the others leave it out.", "The polarisation is averaged over about 0.1 eV.", "Nearly all the compounds of Ra from which the hull is built are copies of like elements' compounds, so a missing competing phase is likelier than usual.", "r²SCAN can make the volume of a compound of divalent Eu 5% too small.", "r²SCAN can choose the wrong magnetic order in a metal."], "caution": "Some of these results are doubtful; see the notes after them.", "structure": {"cell": {"a": 6.037, "c": 7.476}, "sites": [["Ra", "1a", 0, 0, 0], ["Ra", "2d", "1/3", "2/3", 0.3238], ["Eu", "1b", 0, 0, 0.5], ["Nb", "2d", "1/3", "2/3", 0.8351], ["O", "3e", 0.5, 0, 0], ["O", "6i", 0.1798, 0.8202, 0.6916]], "relaxed_in": "r²SCAN", "starting_structure": "a guess, made by putting other elements into another crystal's structure, with its cell estimated from like compounds, by learned potentials and a fit to DFT's volumes"}, "values": {"magnetic_order": "ferromagnetic", "kind_of_order_is_decided_in_this_method": true, "net_moment_μB_per_formula_unit": 7.0, "magnetisation_T": 0.35, "site_moments_μB": {"Eu": 6.44, "Nb": 0.08}, "spin_polarisation_at_fermi_level_percent": 98, "whole_band_gap_of_the_insulating_spin_eV": 3.46, "with_spin_orbit": {"sizes_of_spin_moments_μB": {"Eu": 6.39}, "net_spin_moment_μB_per_formula_unit": 6.97}, "without_it_on_the_same_k_points": {"sizes_of_spin_moments_μB": {"Eu": 6.44}, "net_spin_moment_μB_per_formula_unit": 7.0}, "list_of_orders": [{"order": "parallel spins", "energy_meV_per_magnetic_atom": 0}, {"order": "spins opposed in 2/3 of the Eu–Eu pairs at 6.04 Å and all at 7.48 Å", "energy_meV_per_magnetic_atom": 7.5}, {"order": "spins opposed in 1/3 of the Eu–Eu pairs at 6.04 Å and half at 7.48 Å", "energy_meV_per_magnetic_atom": 7.5}, {"order": "spins opposed in 2/3 of the Eu–Eu pairs at 6.04 Å and none at 7.48 Å", "energy_meV_per_magnetic_atom": 10.8}]}, "ground_state": {"method": "r²SCAN", "program": "dft", "energy_above_hull_meV_per_atom": 0}, "notes_on_the_results": {"notes": ["By their coarse meshes of k-points, the list's energies can be several meV off.", "This is the lowest state found from 14 collinear starts. The list's distances and energies, per Eu, are from rougher runs with fewer k-points, on the structure relaxed from parallel spins. With the full k-points, and relaxed only where that promised a gain, the best other state lies 6.1 meV per Eu higher. The list leaves out further states, from +12.9 up.", "It is a half-metal, with its gap in the minority spin. r²SCAN puts europium's filled 4f states too high, which often closes a gap, and then makes its magnetic order and spin polarisation unreliable. In that functional the crystal's electrons nearly fill whole bands, so the real one may well be a semiconductor.", "Spin–orbit coupling takes the ground state's density of states at the Fermi level from 0.26 to 0.55 per eV per atom. So large a change may come from a sharp peak, and is then unreliable."]}}